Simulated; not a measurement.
{"material": "Pnma GeS(001) on Fd-3m Si(100)", "family": "junctions of semiconductors and insulators", "design": {"substrate": "Si", "film": "GeS", "fit": 1}, "method": "One abrupt interface between two stoichiometric slabs in vacuum, at 0 K, with the film strained to the substrate. Indices are on the axes of each space group's standard setting. Each crystal was relaxed beforehand in r²SCAN+rVV10 in VASP. The learned potential PET-MAD ranked its faces and endings, and with D3 chose the arrangement, and but for magnetic metals and some other magnets set the film's thinning and inner displacements and each slab's far face, which DFT holds as they are. r²SCAN+rVV10 in our DFT code (PAW, 480 eV, dipole correction) relaxed up to 6 Å on each side of the interface, and the same atoms of each slab alone, for up to three pairs of endings. The values are those of the pair with the highest work of separation less the cost of its two cuts, which is the potential's less what the bare slabs gain in DFT. Band edges are those of the unstrained bulk crystals in HSE06, plus any spin–orbit shift from r²SCAN in VASP, lined up by the atoms' potentials in each slab's middle, and followed to the interface along any field there.", "check_against_measurements": {"summary": "The valence offsets were compared with published measurements on 103 pairs, whatever face was measured, and the conduction offsets on 40, many of them derived from measured gaps. They were 0.91 and 0.93 eV off (root mean square). Half of the valence offsets were within 0.38 eV, but 19 missed by over 1 eV, and the worst by 3.9 eV. Sorted afterwards, those with a face that is said to be made neutral by a partly filled plane, or with a warning of a field, did no better than predicting no change, and those with a gap of over 6 eV were about 1.2 eV off. The work and the dipole are unchecked. About a fifth of the library was added after this comparison: most of its magnets, ordered alloys and semimetals, every crystal of over 24 atoms, and those with Pr, Nd or a noble gas.", "properties": {"valence offset": {"bar": "missed, with a mean error in a change of 0.92 eV, against a bar of 0.35 and 1.76 for predicting no change", "least_change_taken_as_resolved": "0.95 eV"}, "conduction offset": {"bar": "missed, with a mean error in a change of 0.70 eV, against a bar of 0.35 and 1.42 for predicting no change", "least_change_taken_as_resolved": "0.95 eV"}}}, "known_limit": "Our DFT code often warns that a k-mesh, which is shifted off Γ, lacks the crystal's symmetry. For 107 bulk crystals with that warning, the HSE06 gaps were within 0.1 eV of VASP's. Its effect on the slabs is untested.", "warnings": ["Nothing tests how far the two crystals would react in time, or whether this interface could be grown. Other faces, endings or oxygen contents can give very different values."], "caution": "Some of these results are doubtful; see the notes after them.", "substrate": {"formula": "Si", "space_group": "Fd-3m", "lattice_lengths_A": [5.431, 5.431, 5.431], "face": "(100)", "cells_in_the_ending": 1, "outer_planes_before_relaxing": "Si, Si at 1.4 Å, Si at 2.7 Å", "hse06_gap_eV": 1.12, "r2scan_rvv10_gap_without_spin_orbit_coupling_eV": 0.72, "spin_orbit_coupling_included": false, "bare_ionisation_energy_eV": 5.36, "bare_electron_affinity_eV": 4.25}, "film": {"formula": "GeS", "space_group": "Pnma", "lattice_lengths_A": [10.519, 3.602, 4.409], "face": "(001)", "cells_in_the_ending": 1, "outer_planes_before_relaxing": "Ge, S₂ at 1.6 Å, Ge at 2.2 Å", "on_the_relaxed_bare_face": "each element's outermost atom lies at a depth of 0.0 Å for Ge and 1.2 Å for S", "note": "The lattice lengths are the unstrained crystal's, and the bare levels the strained film's.", "hse06_gap_eV": 1.69, "r2scan_rvv10_gap_without_spin_orbit_coupling_eV": 1.3, "spin_orbit_coupling_included": true, "bare_ionisation_energy_eV": 5.09, "bare_electron_affinity_eV": 3.4}, "fit": "3 cells of GeS(001) on 8 of Si(100), with [010] along [001], in 118.0 Å² and 272 atoms; the film is strained by +3.3% and +0.5% in the plane and −1.2% along its normal", "values": {"valence_offset_eV": 0.19, "conduction_offset_eV": 0.76, "work_of_separation_J_per_m2": 0.98, "shortest_distance_across_A": 2.14, "interface_dipole_eV": -0.08, "alignment": "staggered (type II), with the lower conduction edge in Si and the higher valence edge in GeS"}, "standard_errors": {}, "definitions": {"valence_offset_eV": "The film's valence edge less the substrate's.", "conduction_offset_eV": "The film's conduction edge less the substrate's.", "work_of_separation_J_per_m2": "The energy to part the interface into two relaxed slabs, with the film still strained.", "shortest_distance_across_A": "The shortest distance between an atom of the substrate and one of the film.", "interface_dipole_eV": "How far joining raises the film's levels against the substrate's, from where a common vacuum level puts them."}, "search": ["the learned potential PET-MAD, with D3's dispersion, relaxed 32 placings, and has a work of separation of 0.95 J/m² for this one", "Si ends, before relaxing and in one cell of its face, in Si, Si at 1.4 Å, Si at 2.7 Å", "GeS ends, before relaxing and in one cell of its face, in Ge, S₂ at 1.6 Å, Ge at 2.2 Å", "the far face of Si, away from the interface, is capped with hydrogen, which the count of atoms includes"], "other_endings": [], "bonding": "shortest distance across 2.14 Å (S–Si, the film's atom first); contacts within 1.17 times their covalent radii and 0.7 Å of both atoms' shortest: S–Si 2.5 per nm² at 2.14–2.27 Å, Ge–Si 4.2 per nm² at 2.40–2.56 Å", "structure": {"cell_A": [[7.681, 7.681, 0.0], [-7.681, 7.681, 0.0], [0.0, 0.0, 60.48]], "symbols": "Si Si Si Si Si Si Si Si Si Si Si Si Si Si Si Si Si H H Si Si Si Si Si Si Si Si Si Si Si Si Si Si Si Si Si H H Si Si Si Si Si Si Si Si Si Si Si Si Si Si Si Si Si H H Si Si Si Si Si Si Si Si Si Si Si Si Si Si Si Si Si H H Si Si Si Si Si Si Si Si Si Si Si Si Si Si Si Si Si H H Si Si Si Si Si Si Si Si Si Si Si Si Si Si Si Si Si H H Si Si Si Si Si Si Si Si Si Si Si Si Si Si Si Si Si H H Si Si Si Si Si Si Si Si Si Si Si Si Si Si Si Si Si H H Ge S S Ge Ge S S Ge Ge S S Ge Ge S S Ge Ge S S Ge Ge S S Ge Ge S S Ge Ge S S Ge Ge S S Ge Ge S S Ge Ge S S Ge Ge S S Ge Ge S S Ge Ge S S Ge Ge S S Ge Ge S S Ge Ge S S Ge Ge S S Ge Ge S S Ge Ge S S Ge Ge S S Ge Ge S S Ge Ge S S Ge Ge S S Ge Ge S S Ge Ge S S Ge Ge S S Ge Ge S S Ge Ge S S Ge Ge S S Ge", "substrate_atoms": 152, "positions_from_the_learned_potential_A": [[-1.92, 6.06, 8.29], [-3.84, 5.74, 9.58], [3.84, 11.5, 10.94], [-1.92, 3.84, 12.29], [-1.92, 5.76, 13.65], [-3.84, 5.76, 15.0], [3.84, 11.52, 16.36], [-1.92, 3.84, 17.72], [-1.92, 5.76, 19.08], [-3.84, 5.76, 20.44], [-3.84, 3.84, 21.79], [-1.92, 3.84, 23.15], [-1.92, 5.76, 24.51], [-3.83, 5.75, 25.81], [-3.71, 3.83, 27.12], [-2.05, 3.84, 28.85], [-2.85, 5.84, 30.0], [-1.93, 7.53, 8.06], [-1.92, 5.5, 6.91], [-1.92, 9.9, 8.29], [-3.84, 9.58, 9.58], [-3.84, 7.66, 10.94], [-1.92, 7.68, 12.29], [-1.92, 9.6, 13.65], [-3.84, 9.6, 15.0], [-3.84, 7.68, 16.36], [-1.92, 7.68, 17.72], [-1.92, 9.6, 19.08], [-3.84, 9.6, 20.44], [-3.84, 7.68, 21.79], [-1.92, 7.68, 23.15], [-1.92, 9.6, 24.51], [-3.85, 9.61, 25.8], [-3.86, 7.69, 27.1], [-2.05, 7.59, 28.58], [-2.5, 9.64, 29.59], [-1.93, 11.37, 8.06], [-1.92, 9.34, 6.91], [1.92, 2.22, 8.29], [-0.0, 1.9, 9.58], [0.0, 15.34, 10.94], [-5.76, 7.68, 12.29], [-5.76, 9.6, 13.65], [0.0, 1.92, 15.0], [0.0, 0.0, 16.36], [-5.76, 7.68, 17.72], [-5.76, 9.6, 19.08], [0.0, 1.92, 20.44], [-7.68, 7.68, 21.79], [-5.76, 7.68, 23.15], [-5.76, 9.6, 24.51], [-0.01, 1.97, 25.96], [-0.03, 0.06, 27.34], [-5.69, 7.75, 28.57], [-4.88, 9.5, 30.0], [1.91, 3.69, 8.06], [-5.76, 9.34, 6.91], [1.92, 6.06, 8.29], [-0.0, 5.74, 9.58], [0.0, 3.82, 10.94], [1.92, 3.84, 12.29], [1.92, 5.76, 13.65], [0.0, 5.76, 15.0], [0.0, 3.84, 16.36], [1.92, 3.84, 17.72], [1.92, 5.76, 19.08], [0.0, 5.76, 20.44], [0.0, 3.84, 21.79], [1.92, 3.84, 23.15], [1.92, 5.76, 24.51], [0.0, 5.7, 25.97], [-0.0, 3.83, 27.51], [2.07, 3.8, 28.76], [2.83, 5.76, 29.89], [1.91, 7.53, 8.06], [1.92, 5.5, 6.91], [1.92, 9.9, 8.29], [-0.0, 9.58, 9.58], [0.0, 7.66, 10.94], [1.92, 7.68, 12.29], [1.92, 9.6, 13.65], [0.0, 9.6, 15.0], [0.0, 7.68, 16.36], [1.92, 7.68, 17.72], [1.92, 9.6, 19.08], [0.0, 9.6, 20.44], [0.0, 7.68, 21.79], [1.92, 7.68, 23.15], [1.92, 9.6, 24.51], [-0.01, 9.53, 25.9], [-0.0, 7.61, 27.36], [2.0, 7.64, 28.66], [2.44, 9.7, 29.73], [1.91, 11.37, 8.06], [1.92, 9.34, 6.91], [-5.76, 6.06, 8.29], [-0.0, 13.42, 9.58], [0.0, 11.5, 10.94], [1.92, 11.52, 12.29], [1.92, 13.44, 13.65], [0.0, 13.44, 15.0], [-0.0, 11.52, 16.36], [1.92, 11.52, 17.72], [-5.76, 5.76, 19.08], [0.0, 13.44, 20.44], [0.0, 11.52, 21.79], [1.92, 11.52, 23.15], [1.92, 13.44, 24.51], [-0.0, 13.49, 25.9], [-0.02, 11.51, 27.16], [2.0, 11.48, 28.3], [-5.23, 5.68, 29.56], [-5.77, 7.53, 8.06], [1.92, 13.18, 6.91], [5.76, 6.06, 8.29], [3.84, 5.74, 9.58], [-3.84, 11.5, 10.94], [-1.92, 11.52, 12.29], [5.76, 5.76, 13.65], [3.84, 5.76, 15.0], [-3.84, 11.52, 16.36], [-1.92, 11.52, 17.72], [-1.92, 13.44, 19.08], [3.84, 5.76, 20.44], [-3.84, 11.52, 21.79], [-1.92, 11.52, 23.15], [5.76, 5.76, 24.51], [3.82, 5.78, 25.81], [3.77, 3.85, 27.12], [-2.0, 11.58, 28.41], [5.27, 5.68, 29.9], [5.75, 7.53, 8.06], [-1.92, 13.18, 6.91], [-1.92, 2.22, 8.29], [3.84, 9.58, 9.58], [3.84, 7.66, 10.94], [5.76, 7.68, 12.29], [5.76, 9.6, 13.65], [3.84, 9.6, 15.0], [3.84, 7.68, 16.36], [5.76, 7.68, 17.72], [-1.92, 1.92, 19.08], [3.84, 9.6, 20.44], [3.84, 7.68, 21.79], [5.76, 7.68, 23.15], [5.76, 9.6, 24.51], [3.86, 9.59, 25.81], [3.82, 7.68, 27.16], [5.64, 7.66, 28.64], [4.87, 9.52, 29.94], [-1.93, 3.69, 8.06], [5.76, 9.34, 6.91], [-0.35, 3.88, 53.57], [1.63, 4.46, 52.29], [-1.81, 5.34, 52.32], [-4.33, 10.43, 51.84], [-0.35, 6.44, 50.71], [-5.78, 9.32, 50.26], [-2.04, 8.13, 50.21], [0.22, 3.32, 49.54], [-3.56, 7.09, 48.63], [1.75, 4.35, 47.96], [-1.9, 5.43, 47.9], [-4.26, 10.34, 47.35], [-0.41, 6.5, 46.31], [-5.74, 9.27, 45.76], [-2.1, 8.19, 45.72], [0.25, 3.28, 45.17], [-3.59, 7.12, 44.13], [1.74, 4.35, 43.58], [-1.9, 5.43, 43.54], [-4.26, 10.34, 43.0], [-0.41, 6.5, 41.95], [-5.74, 9.27, 41.4], [-2.1, 8.19, 41.36], [0.25, 3.28, 40.82], [-3.59, 7.12, 39.77], [1.74, 4.35, 39.23], [-1.9, 5.43, 39.19], [-4.26, 10.34, 38.64], [-0.41, 6.5, 37.6], [-5.73, 9.25, 37.06], [-2.07, 8.22, 37.02], [0.29, 3.24, 36.31], [-3.69, 7.23, 35.5], [1.76, 4.32, 34.82], [-2.04, 5.57, 34.65], [2.22, 3.62, 32.45], [-0.68, 6.83, 33.11], [0.01, 3.43, 31.87], [-2.45, 8.74, 33.07], [-3.9, 7.56, 31.6], [4.77, 9.0, 53.57], [-0.93, 1.9, 52.29], [3.31, 10.46, 52.32], [-6.89, 7.87, 51.84], [-2.91, 3.88, 50.71], [-0.66, 14.44, 50.26], [-4.6, 5.57, 50.21], [5.34, 8.44, 49.54], [1.56, 12.21, 48.63], [-0.81, 1.79, 47.96], [3.22, 10.55, 47.9], [-6.82, 7.78, 47.35], [-2.98, 3.94, 46.31], [-0.62, 14.39, 45.76], [-4.66, 5.63, 45.72], [5.37, 8.4, 45.17], [1.53, 12.24, 44.13], [-0.82, 1.79, 43.58], [3.22, 10.55, 43.54], [-6.82, 7.78, 43.0], [-2.98, 3.94, 41.95], [-0.62, 14.39, 41.4], [-4.66, 5.63, 41.36], [5.37, 8.4, 40.82], [1.53, 12.24, 39.77], [-0.82, 1.79, 39.23], [3.22, 10.55, 39.19], [-6.82, 7.78, 38.64], [-2.98, 3.94, 37.6], [-0.63, 14.38, 37.04], [-4.69, 5.61, 37.0], [5.38, 8.41, 36.4], [1.47, 12.2, 35.45], [-0.84, 1.81, 34.83], [3.24, 10.66, 34.78], [-0.24, 1.23, 32.51], [-3.34, 4.3, 33.06], [5.14, 9.02, 31.99], [-5.2, 6.13, 33.06], [1.03, 12.79, 31.46], [2.21, 6.44, 53.57], [4.19, 7.02, 52.29], [0.75, 7.9, 52.32], [-1.77, 12.99, 51.84], [2.21, 9.0, 50.71], [-3.22, 11.88, 50.26], [0.52, 10.69, 50.21], [2.78, 5.88, 49.54], [-1.0, 9.65, 48.63], [4.31, 6.91, 47.96], [0.66, 7.99, 47.9], [-1.69, 12.9, 47.35], [2.15, 9.06, 46.31], [-3.18, 11.83, 45.76], [0.46, 10.75, 45.72], [2.81, 5.84, 45.17], [-1.03, 9.68, 44.13], [4.3, 6.91, 43.58], [0.66, 7.99, 43.54], [-1.69, 12.9, 43.0], [2.15, 9.06, 41.95], [-3.18, 11.83, 41.4], [0.46, 10.75, 41.36], [2.81, 5.84, 40.82], [-1.03, 9.68, 39.77], [4.3, 6.91, 39.23], [0.66, 7.99, 39.19], [-1.69, 12.9, 38.64], [2.15, 9.06, 37.6], [-3.17, 11.84, 37.05], [0.51, 10.72, 37.12], [2.8, 5.82, 36.38], [-0.98, 9.75, 35.48], [4.23, 6.99, 34.86], [0.57, 7.98, 34.8], [-1.46, 13.0, 32.24], [2.72, 8.54, 33.55], [2.25, 5.91, 31.94], [1.22, 10.32, 31.51], [-1.55, 10.41, 31.65]], "relaxed_positions_A": [[-1.92, 6.06, 8.29], [-3.84, 5.74, 9.58], [3.84, 11.5, 10.94], [-1.92, 3.84, 12.29], [-1.92, 5.76, 13.65], [-3.84, 5.76, 15.0], [3.84, 11.52, 16.36], [-1.92, 3.84, 17.72], [-1.92, 5.76, 19.08], [-3.84, 5.76, 20.44], [-3.84, 3.84, 21.79], [-1.92, 3.84, 23.15], [-1.92, 5.76, 24.51], [-3.83, 5.79, 25.84], [-3.71, 3.86, 27.14], [-2.04, 3.86, 28.86], [-2.81, 5.83, 30.04], [-1.93, 7.53, 8.06], [-1.92, 5.5, 6.91], [-1.92, 9.9, 8.29], [-3.84, 9.58, 9.58], [-3.84, 7.66, 10.94], [-1.92, 7.68, 12.29], [-1.92, 9.6, 13.65], [-3.84, 9.6, 15.0], [-3.84, 7.68, 16.36], [-1.92, 7.68, 17.72], [-1.92, 9.6, 19.08], [-3.84, 9.6, 20.44], [-3.84, 7.68, 21.79], [-1.92, 7.68, 23.15], [-1.92, 9.6, 24.51], [-3.85, 9.62, 25.8], [-3.89, 7.74, 27.17], [-2.06, 7.63, 28.63], [-2.47, 9.71, 29.66], [-1.93, 11.37, 8.06], [-1.92, 9.34, 6.91], [1.92, 2.22, 8.29], [-0.0, 1.9, 9.58], [0.0, 15.34, 10.94], [-5.76, 7.68, 12.29], [-5.76, 9.6, 13.65], [0.0, 1.92, 15.0], [0.0, 0.0, 16.36], [-5.76, 7.68, 17.72], [-5.76, 9.6, 19.08], [0.0, 1.92, 20.44], [-7.68, 7.68, 21.79], [-5.76, 7.68, 23.15], [-5.76, 9.6, 24.51], [-0.01, 1.99, 25.95], [-0.02, 0.1, 27.34], [-5.72, 7.84, 28.67], [-4.87, 9.73, 30.02], [1.91, 3.69, 8.06], [-5.76, 9.34, 6.91], [1.92, 6.06, 8.29], [-0.0, 5.74, 9.58], [0.0, 3.82, 10.94], [1.92, 3.84, 12.29], [1.92, 5.76, 13.65], [0.0, 5.76, 15.0], [0.0, 3.84, 16.36], [1.92, 3.84, 17.72], [1.92, 5.76, 19.08], [0.0, 5.76, 20.44], [0.0, 3.84, 21.79], [1.92, 3.84, 23.15], [1.92, 5.76, 24.51], [-0.01, 5.74, 25.96], [-0.02, 3.86, 27.47], [2.08, 3.88, 28.64], [2.86, 5.78, 29.83], [1.91, 7.53, 8.06], [1.92, 5.5, 6.91], [1.92, 9.9, 8.29], [-0.0, 9.58, 9.58], [0.0, 7.66, 10.94], [1.92, 7.68, 12.29], [1.92, 9.6, 13.65], [0.0, 9.6, 15.0], [0.0, 7.68, 16.36], [1.92, 7.68, 17.72], [1.92, 9.6, 19.08], [0.0, 9.6, 20.44], [0.0, 7.68, 21.79], [1.92, 7.68, 23.15], [1.92, 9.6, 24.51], [-0.01, 9.56, 25.91], [-0.03, 7.64, 27.37], [1.97, 7.68, 28.68], [2.41, 9.74, 29.75], [1.91, 11.37, 8.06], [1.92, 9.34, 6.91], [-5.76, 6.06, 8.29], [-0.0, 13.42, 9.58], [0.0, 11.5, 10.94], [1.92, 11.52, 12.29], [1.92, 13.44, 13.65], [0.0, 13.44, 15.0], [0.0, 11.52, 16.36], [1.92, 11.52, 17.72], [-5.76, 5.76, 19.08], [0.0, 13.44, 20.44], [0.0, 11.52, 21.79], [1.92, 11.52, 23.15], [1.92, 13.44, 24.51], [0.01, 13.52, 25.9], [-0.01, 11.54, 27.17], [2.0, 11.54, 28.34], [-5.22, 5.74, 29.62], [-5.77, 7.53, 8.06], [1.92, 13.18, 6.91], [5.76, 6.06, 8.29], [3.84, 5.74, 9.58], [-3.84, 11.5, 10.94], [-1.92, 11.52, 12.29], [5.76, 5.76, 13.65], [3.84, 5.76, 15.0], [-3.84, 11.52, 16.36], [-1.92, 11.52, 17.72], [-1.92, 13.44, 19.08], [3.84, 5.76, 20.44], [-3.84, 11.52, 21.79], [-1.92, 11.52, 23.15], [5.76, 5.76, 24.51], [3.82, 5.81, 25.8], [3.82, 3.88, 27.07], [-1.98, 11.61, 28.42], [5.29, 5.74, 29.87], [5.75, 7.53, 8.06], [-1.92, 13.18, 6.91], [-1.92, 2.22, 8.29], [3.84, 9.58, 9.58], [3.84, 7.66, 10.94], [5.76, 7.68, 12.29], [5.76, 9.6, 13.65], [3.84, 9.6, 15.0], [3.84, 7.68, 16.36], [5.76, 7.68, 17.72], [-1.92, 1.92, 19.08], [3.84, 9.6, 20.44], [3.84, 7.68, 21.79], [5.76, 7.68, 23.15], [5.76, 9.6, 24.51], [3.86, 9.61, 25.82], [3.81, 7.71, 27.17], [5.65, 7.71, 28.61], [4.86, 9.53, 29.92], [-1.93, 3.69, 8.06], [5.76, 9.34, 6.91], [-0.28, 3.74, 53.46], [1.7, 4.32, 52.19], [-1.75, 5.2, 52.22], [-4.27, 10.29, 51.74], [-0.29, 6.3, 50.61], [-5.72, 9.18, 50.16], [-1.98, 7.99, 50.11], [0.28, 3.18, 49.43], [-3.49, 6.95, 48.52], [1.81, 4.21, 47.86], [-1.84, 5.29, 47.8], [-4.19, 10.2, 47.25], [-0.35, 6.36, 46.21], [-5.68, 9.13, 45.66], [-2.03, 8.05, 45.62], [0.32, 3.14, 45.07], [-3.52, 6.98, 44.02], [1.81, 4.21, 43.48], [-1.84, 5.29, 43.44], [-4.19, 10.2, 42.89], [-0.35, 6.36, 41.85], [-5.68, 9.13, 41.3], [-2.03, 8.05, 41.26], [0.32, 3.14, 40.71], [-3.52, 6.98, 39.67], [1.81, 4.21, 39.13], [-1.84, 5.29, 39.09], [-4.19, 10.2, 38.54], [-0.35, 6.36, 37.49], [-5.63, 9.06, 36.96], [-2.03, 8.1, 36.95], [0.67, 3.03, 35.83], [-3.61, 7.12, 35.42], [2.57, 3.17, 34.26], [-1.96, 5.46, 34.51], [2.02, 3.37, 32.06], [-0.64, 6.8, 33.01], [-0.17, 3.27, 31.78], [-2.3, 8.67, 33.08], [-3.85, 7.43, 31.66], [4.84, 8.87, 53.46], [-0.86, 1.76, 52.19], [3.38, 10.32, 52.22], [-6.83, 7.73, 51.74], [-2.85, 3.74, 50.61], [-0.6, 14.3, 50.16], [-4.54, 5.43, 50.11], [5.4, 8.3, 49.43], [1.63, 12.07, 48.52], [-0.75, 1.65, 47.86], [3.28, 10.41, 47.8], [-6.75, 7.64, 47.25], [-2.91, 3.8, 46.21], [-0.55, 14.25, 45.66], [-4.59, 5.49, 45.62], [5.44, 8.26, 45.07], [1.6, 12.1, 44.02], [-0.75, 1.65, 43.48], [3.28, 10.41, 43.44], [-6.75, 7.64, 42.89], [-2.91, 3.8, 41.85], [-0.55, 14.25, 41.3], [-4.59, 5.49, 41.26], [5.44, 8.26, 40.71], [1.6, 12.1, 39.67], [-0.75, 1.65, 39.13], [3.28, 10.41, 39.09], [-6.75, 7.64, 38.54], [-2.91, 3.8, 37.49], [-0.57, 14.22, 36.93], [-4.62, 5.48, 36.89], [5.46, 8.24, 36.39], [1.55, 12.01, 35.36], [-0.81, 1.58, 34.7], [3.33, 10.45, 34.75], [-0.33, 1.01, 32.4], [-3.36, 4.2, 32.99], [5.05, 8.84, 31.93], [-5.15, 5.98, 33.13], [1.03, 12.84, 31.49], [2.28, 6.3, 53.46], [4.26, 6.88, 52.19], [0.82, 7.76, 52.22], [-1.71, 12.85, 51.74], [2.27, 8.86, 50.61], [-3.16, 11.74, 50.16], [0.58, 10.55, 50.11], [2.84, 5.74, 49.43], [-0.93, 9.51, 48.52], [4.37, 6.77, 47.86], [0.72, 7.85, 47.8], [-1.63, 12.76, 47.25], [2.21, 8.92, 46.21], [-3.11, 11.69, 45.66], [0.53, 10.61, 45.62], [2.88, 5.7, 45.07], [-0.96, 9.54, 44.02], [4.37, 6.77, 43.48], [0.72, 7.85, 43.44], [-1.63, 12.76, 42.89], [2.21, 8.92, 41.85], [-3.11, 11.69, 41.3], [0.53, 10.61, 41.26], [2.88, 5.7, 40.71], [-0.96, 9.54, 39.67], [4.37, 6.77, 39.13], [0.72, 7.85, 39.09], [-1.63, 12.76, 38.54], [2.21, 8.92, 37.49], [-3.08, 11.67, 36.9], [0.57, 10.6, 37.07], [2.89, 5.35, 35.93], [-0.88, 9.58, 35.43], [4.27, 6.89, 34.77], [0.67, 7.78, 34.83], [-1.46, 13.03, 32.23], [2.69, 8.41, 33.54], [2.41, 5.59, 31.93], [1.17, 10.37, 31.54], [-1.44, 10.4, 31.72]], "largest_force_eV_per_A": 0.053}, "notes_on_the_results": {"warnings": ["The joined cell has rearranged, moving an atom of S in GeS by 3.1 Å, and another search could end elsewhere.", "The crystals have begun to react or mix, and the values include that. These atoms have lost at least half of their shortest bonds to their own crystal, and are bonded to the other: 1 Ge of GeS (from S to Si) and 1 S of GeS (from Ge to Si)."]}, "run_times": ["structure search with the learned potential PET-MAD and D3 (272 atoms): 1,006 s on 16 vCPUs (AMD EPYC).", "r²SCAN+rVV10 potentials and edges of a bulk crystal in our DFT code, 2 runs (2 to 8 atoms): 5 to 6 s each on 16 vCPUs (Intel Xeon).", "HSE06 band edges of a bulk crystal in our DFT code, 2 runs (2 to 8 atoms): 6 s each on 16 vCPUs (AMD EPYC, Intel Xeon).", "r²SCAN+rVV10 relaxation of a slab in our DFT code, 3 runs (120 to 272 atoms): 150 to 831 s each on 16 vCPUs (AMD EPYC).", "r²SCAN+rVV10 single point of a slab in our DFT code, 3 runs (120 to 272 atoms): 34 to 714 s each on 16 vCPUs (AMD EPYC, Intel Xeon)."]}